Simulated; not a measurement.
{"series": "Grain boundaries in MoP (WC type): twins by 180° on planes through [0001]", "what_changes": "twice the plane's angle to (11-20)", "about": "These values are gathered from the members' own records, and the series may have further members that aren't given here. A pair of members is compared in the methods that have both. The methods disagree on it if two put it in opposite orders, each by more than any stated margin, and it's otherwise too close to tell if one is within that margin. Signs are counted likewise. A percentage is null where the mean size is within the margin. Agreement between methods doesn't show that they're right.", "quantities": [{"quantity": "the boundary's energy, in J/m²", "methods_and_checks": [{"for": ["13.2°, Σ19 (32-50) twin boundary", "21.8°, Σ7 (21-30) twin boundary", "32.2°, Σ13 (31-40) twin boundary"], "about": "DFT at 0 K in the DFT code, on the lowest form that a search with potentials found, but for any that was set aside. r²SCAN relaxed it, and PBEsol and RPBE are single points, scaled to their own bulk volumes. The boundary has the crystal's own composition. The parted faces keep the boundary's repeat, with no larger reconstruction, and may keep part of the boundary. A larger repeat or a further search may find a weaker cut. Our energies of conducting compounds' boundaries have no lab check, as we found no usable measurement."}, {"for": ["38.2°, Σ7 (41-50) twin boundary"], "about": "DFT at 0 K in the DFT code, on the lowest form that a search with potentials found, but for any that was set aside. r²SCAN relaxed it, and PBEsol and RPBE are single points, scaled to their own bulk volumes. The boundary has the crystal's own composition. The parted faces keep the boundary's repeat, or a small multiple of it, with no larger reconstruction, and may keep part of the boundary. A larger repeat or a further search may find a weaker cut. Our energies of conducting compounds' boundaries have no lab check, as we found no usable measurement."}], "members": [{"member": "13.2°, Σ19 (32-50) twin boundary", "r²SCAN": 1.256, "PBEsol": 1.162, "RPBE": 1.092}, {"member": "21.8°, Σ7 (21-30) twin boundary", "r²SCAN": 1.171, "PBEsol": 1.135, "RPBE": 1.028}, {"member": "32.2°, Σ13 (31-40) twin boundary", "r²SCAN": 1.245, "PBEsol": 1.214, "RPBE": 1.099}, {"member": "38.2°, Σ7 (41-50) twin boundary", "r²SCAN": 1.195, "PBEsol": 1.16, "RPBE": 1.047}], "agreement": {"margin": 0.02, "all methods": {"on_each_member's_sign": {"agree": 4, "disagree": 0}, "on_each_pair's_order": {"agree": 3, "disagree": 0, "too_close_to_tell": 3}}, "PBEsol against r²SCAN": {"on_each_member's_sign": {"agree": 4, "disagree": 0}, "on_each_pair's_order": {"agree": 4, "disagree": 0, "too_close_to_tell": 2}, "mean_difference": -0.049, "mean_absolute_difference_as_percent_of_the_mean_size": 4.0, "mean_absolute_difference_in_changes_between_members_as_percent_of_their_mean_size": 62.3}, "RPBE against r²SCAN": {"on_each_member's_sign": {"agree": 4, "disagree": 0}, "on_each_pair's_order": {"agree": 4, "disagree": 0, "too_close_to_tell": 2}, "mean_difference": -0.15, "mean_absolute_difference_as_percent_of_the_mean_size": 12.3, "mean_absolute_difference_in_changes_between_members_as_percent_of_their_mean_size": 21.3}}}, {"quantity": "the work of separation, in J/m²", "methods_and_checks": [{"for": ["13.2°, Σ19 (32-50) twin boundary", "21.8°, Σ7 (21-30) twin boundary", "32.2°, Σ13 (31-40) twin boundary"], "about": "DFT at 0 K in the DFT code, on the lowest form that a search with potentials found, but for any that was set aside. r²SCAN relaxed it, and PBEsol and RPBE are single points, scaled to their own bulk volumes. The boundary has the crystal's own composition. The parted faces keep the boundary's repeat, with no larger reconstruction, and may keep part of the boundary. A larger repeat or a further search may find a weaker cut. Our energies of conducting compounds' boundaries have no lab check, as we found no usable measurement."}, {"for": ["38.2°, Σ7 (41-50) twin boundary"], "about": "DFT at 0 K in the DFT code, on the lowest form that a search with potentials found, but for any that was set aside. r²SCAN relaxed it, and PBEsol and RPBE are single points, scaled to their own bulk volumes. The boundary has the crystal's own composition. The parted faces keep the boundary's repeat, or a small multiple of it, with no larger reconstruction, and may keep part of the boundary. A larger repeat or a further search may find a weaker cut. Our energies of conducting compounds' boundaries have no lab check, as we found no usable measurement."}], "members": [{"member": "13.2°, Σ19 (32-50) twin boundary", "r²SCAN": 3.69, "PBEsol": 4.18, "RPBE": 3.12}, {"member": "21.8°, Σ7 (21-30) twin boundary", "r²SCAN": 3.85, "PBEsol": 4.27, "RPBE": 3.27}, {"member": "32.2°, Σ13 (31-40) twin boundary", "r²SCAN": 3.68, "PBEsol": 4.06, "RPBE": 3.09}, {"member": "38.2°, Σ7 (41-50) twin boundary", "r²SCAN": 3.74, "PBEsol": 4.2, "RPBE": 3.15}], "agreement": {"margin": 0.04, "all methods": {"on_each_member's_sign": {"agree": 4, "disagree": 0}, "on_each_pair's_order": {"agree": 4, "disagree": 0, "too_close_to_tell": 2}}, "PBEsol against r²SCAN": {"on_each_member's_sign": {"agree": 4, "disagree": 0}, "on_each_pair's_order": {"agree": 4, "disagree": 0, "too_close_to_tell": 2}, "mean_difference": 0.437, "mean_absolute_difference_as_percent_of_the_mean_size": 11.7, "mean_absolute_difference_in_changes_between_members_as_percent_of_their_mean_size": 66.1}, "RPBE against r²SCAN": {"on_each_member's_sign": {"agree": 4, "disagree": 0}, "on_each_pair's_order": {"agree": 4, "disagree": 0, "too_close_to_tell": 2}, "mean_difference": -0.583, "mean_absolute_difference_as_percent_of_the_mean_size": 15.6, "mean_absolute_difference_in_changes_between_members_as_percent_of_their_mean_size": 12.5}}}, {"quantity": "the excess volume, in Å³/Å²", "methods_and_checks": [{"for": ["13.2°, Σ19 (32-50) twin boundary", "21.8°, Σ7 (21-30) twin boundary", "32.2°, Σ13 (31-40) twin boundary"], "about": "DFT at 0 K in the DFT code, on the lowest form that a search with potentials found, but for any that was set aside. r²SCAN relaxed it, and PBEsol and RPBE are single points, scaled to their own bulk volumes. The boundary has the crystal's own composition. The parted faces keep the boundary's repeat, with no larger reconstruction, and may keep part of the boundary. A larger repeat or a further search may find a weaker cut. Our energies of conducting compounds' boundaries have no lab check, as we found no usable measurement."}, {"for": ["38.2°, Σ7 (41-50) twin boundary"], "about": "DFT at 0 K in the DFT code, on the lowest form that a search with potentials found, but for any that was set aside. r²SCAN relaxed it, and PBEsol and RPBE are single points, scaled to their own bulk volumes. The boundary has the crystal's own composition. The parted faces keep the boundary's repeat, or a small multiple of it, with no larger reconstruction, and may keep part of the boundary. A larger repeat or a further search may find a weaker cut. Our energies of conducting compounds' boundaries have no lab check, as we found no usable measurement."}], "members": [{"member": "13.2°, Σ19 (32-50) twin boundary", "r²SCAN": 0.05}, {"member": "21.8°, Σ7 (21-30) twin boundary", "r²SCAN": 0.14}, {"member": "32.2°, Σ13 (31-40) twin boundary", "r²SCAN": 0.14}, {"member": "38.2°, Σ7 (41-50) twin boundary", "r²SCAN": 0.14}]}]}